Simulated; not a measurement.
{"formula": "FrCs8", "space_group": "I4/mmm", "property": "plasma frequency and Fermi velocity", "method": {"name": "r²SCAN", "program": "The DFT code and BoltzTraP2 26.3.1", "known_error": "In our tests on 28 metals, its plasma frequencies missed the measured ones by 13% in the median and were mostly too high, most of all in the magnets Fe and FeSn, at 1.7 and 2.6 times the measured."}, "notes": ["BoltzTraP2 interpolated the bands from 2905 irreducible k-points. The sums over the Fermi surface are at 300 K, without spin–orbit coupling. The plasma frequency is Drude's, unscreened. All electrons are taken to have one mean free path λ, which isn't calculated. Correlations that make electrons heavier are left out.", "The remaining notes are on the crystal's structure and ground state.", "Nearly all the compounds of Fr from which the hull is built are copies of like elements' compounds, so a missing competing phase is likelier than usual."], "caution": "The crystal's structure or ground state is in some doubt; see the notes after the results.", "values": {"plasma_frequency_eV": 2.76, "rms_fermi_velocity_1e5_m_per_s": 5.53, "resistivity_times_mean_free_path_1e-16_ohm_m2": 36.8, "lowest_plasma_frequency_eV": 2.63, "highest_plasma_frequency_eV": 2.82, "resistivity_times_mean_free_path_along_best_axis_1e-16_ohm_m2": 35.8, "resistivity_times_mean_free_path_along_worst_axis_1e-16_ohm_m2": 39.0}, "structure": {"cell": {"a": 18.732, "c": 6.306}, "sites": [["Fr", "2a", 0, 0, 0], ["Cs", "8h", 0.3337, 0.3337, 0], ["Cs", "8i", 0.3335, 0, 0]], "relaxed_in": "r²SCAN", "starting_structure": "a guess, made by putting other elements into another crystal's structure, with its cell estimated from like compounds, by learned potentials and a fit to DFT's volumes"}, "ground_state": {"method": "r²SCAN", "program": "dft", "energy_above_hull_meV_per_atom": 0, "magnetic_order": "none", "kind_of_order_is_decided_in_this_method": false}, "notes_on_the_results": {"notes": ["The plasma frequency is 2.82 eV in the ab plane and 2.63 along c, with a root mean square of 2.76. On their own k-mesh, these sums have 1.17 states per eV and atom at the Fermi level.", "The resistivity times λ is 35.8 × 10⁻¹⁶ Ω m² in the ab plane and 39.0 along c, with a harmonic mean of 36.8.", "The remaining notes are on the crystal's structure and ground state.", "The crystal's relaxation moved far from the starting structure.", "A rougher run with a net moment of 1 μB held in the primitive cell lay 10.3 meV per atom lower, so a state with moments probably lies lower."]}, "run_times": {"this_property": ["r²SCAN single point with band energies, 13 runs (9 atoms, 81 k-points): from 26 s (bands at 15 k-points) to 16 min (bands at 2,905 k-points) on 16 vCPUs (Intel Xeon), summing to 40 min.", "BoltzTraP2, band interpolation and Boltzmann transport, 7 runs (9 atoms): from 3 s (8 bands, 15 irreducible k-points) to 70 s (9 bands, 2,905 irreducible k-points) on 4 vCPUs (AMD EPYC), summing to 96 s.", "Together these used 11 vCPU-hours."]}}